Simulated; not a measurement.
{"series": "Adsorption of the radicals CH3, NH2, OH and F on fluorinated wurtzite ZnO(0001), with 5.6 bridging F per nm²", "what_changes": "the element", "about": "These values are gathered from the members' own records, and the series may have further members that aren't given here. A pair of members is compared in the methods that have both. The methods disagree on it if two put it in opposite orders, each by more than any stated margin, and it's otherwise too close to tell if one is within that margin. Signs are counted likewise. A percentage is null where the mean size is within the margin. Agreement between methods doesn't show that they're right.", "quantities": [{"quantity": "adsorption energy, in eV", "methods_and_checks": ["Plane-wave PAW DFT, with one adsorbate in a periodic slab's cell. A learned potential proposed the poses, r²SCAN+rVV10 relaxed the best, and the other functionals took its lowest structure, which they relaxed again on metals and left as it was elsewhere, so another form may be lower in them. Each value is for the lowest structure found in which the adsorbate stays whole, counted from the clean slab and the free adsorbate, and is negative for binding. A member that reacted in every start, or in effect in its lowest structure, is missing. Reactions weren't searched for and no barrier was calculated, so a member with no remark on a lower product may be only metastable too. Members can also differ in their cell, as each one's coverage shows, and unlike surfaces in their slab's thickness and in how fully they're ended."], "members": [{"member": "NH2", "note": "0.9 per nm²; N bonded to the surface's Zn at 2.04 Å; its class is unchecked against measurements; its own record has a doubt", "r²SCAN+rVV10": -1.12, "rev-vdW-DF2": -1.29, "RPBE-D3": -1.26, "HSE06-D3": -0.46}, {"member": "OH", "note": "0.9 per nm²; O bonded to the surface's Zn at 2.09 Å; on a denser k-mesh than usual; this state may have a partly filled band, so its energy may depend more than usual on the coverage; its class is unchecked against measurements; its own record has a doubt", "r²SCAN+rVV10": -1.87, "rev-vdW-DF2": -2.06, "RPBE-D3": -1.86}, {"member": "F", "note": "0.9 per nm²; F bonded to the surface's Zn at 2.10 Å; on a denser k-mesh than usual; this state may have a partly filled band, so its energy may depend more than usual on the coverage; its class is unchecked against measurements; its own record has a doubt", "r²SCAN+rVV10": -2.77, "rev-vdW-DF2": -2.98, "RPBE-D3": -2.68}], "agreement": {"margin": 0.05, "all methods": {"on_each_member's_sign": {"agree": 3, "disagree": 0}, "on_each_pair's_order": {"agree": 3, "disagree": 0}}, "rev-vdW-DF2 against r²SCAN+rVV10": {"on_each_member's_sign": {"agree": 3, "disagree": 0}, "on_each_pair's_order": {"agree": 3, "disagree": 0}, "mean_difference": -0.19, "mean_absolute_difference_as_percent_of_the_mean_size": 9.9, "mean_absolute_difference_in_changes_between_members_as_percent_of_their_mean_size": 2.4}, "RPBE-D3 against r²SCAN+rVV10": {"on_each_member's_sign": {"agree": 3, "disagree": 0}, "on_each_pair's_order": {"agree": 3, "disagree": 0}, "mean_difference": -0.0133, "mean_absolute_difference_as_percent_of_the_mean_size": 4.2, "mean_absolute_difference_in_changes_between_members_as_percent_of_their_mean_size": 13.9}}}]}